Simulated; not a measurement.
{"formula": "Ca5P3", "space_group": "Pnma", "property": "band gap", "method": {"name": "HSE06, without phonons or spin–orbit coupling", "program": "dft", "known_error": "We have no test on such magnets, and in our tests on 44 magnetic insulators of 3d metals HSE06 missed the measured gap by 0.7 eV on average."}, "notes": ["Whether the gap is direct is judged in the zone of the magnetic cell, which is twice as large as the crystal's primitive cell and folds its bands.", "The remaining notes are on the crystal's structure and ground state.", "r²SCAN+rVV10 can choose the wrong magnetic order, or give one to a crystal that really has none."], "values": {"band_gap_eV": 1.03, "gap_type": "indirect", "least_direct_gap_eV": 1.07}, "structure": {"cell": {"a": 11.813, "b": 8.697, "c": 7.673}, "sites": [["Ca", "4c", 0.004, 0.25, 0.0363], ["Ca", "4c", 0.2207, 0.25, 0.3195], ["Ca", "4c", 0.3007, 0.25, 0.8423], ["Ca", "8d", 0.0872, 0.0359, 0.6819], ["P", "4c", 0.4872, 0.25, 0.0735], ["P", "8d", 0.173, 0.5096, 0.051]], "relaxed_in": "r²SCAN+rVV10", "starting_structure": "a guess, made by putting other elements into another crystal's structure, and relaxing or resizing it with learned potentials"}, "ground_state": {"method": "r²SCAN+rVV10", "program": "dft", "energy_above_hull_meV_per_atom": 9, "band_gap_eV": 0.79, "magnetic_order": "antiferromagnetic"}, "notes_on_the_results": {"notes": ["The remaining notes are on the crystal's structure and ground state.", "The crystal lies 9 meV per atom above another structure of this formula, one built by analogy with a form of Ca₅As₃, in space group P6_3/mcm.", "Each spin is spread over several atoms or lies between them. The spin density's absolute value adds up to 0.95 μB per formula unit, and the moments within atomic spheres, without their signs, to 0.26. The state that counts as parallel spins has a net moment of 1.00 μB per formula unit."]}, "run_times": {"this_property": ["HSE06 single point with band energies (64 atoms, 4 k-points, bands at 3 k-points, spin-polarised): 2.4 min on 32 vCPUs (Intel Xeon)."]}}